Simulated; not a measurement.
{"formula": "Ba3In2Sb4", "space_group": "C2/c", "property": "effective masses", "method": {"name": "r²SCAN+rVV10 without spin–orbit coupling or phonons, as the bare bands' conductivity masses, averaged over each edge's carriers at 300 K", "program": "The DFT code and BoltzTraP2 26.3.1", "known_error": "In our tests against HSE06 with spin–orbit coupling, r²SCAN's mean masses were 8% off for the electrons of 12 semiconductors and 13% off for the holes of nine, which were mostly too light."}, "notes": ["A carrier's mass is the harmonic mean over directions.", "The distance to the next band is the least at one k-point, among the states within 0.1 eV of the edge.", "Spin–orbit coupling on its heavy atoms can change the masses markedly.", "Coordinates of k are in the reciprocal axes of the conventional cell.", "The remaining notes are on the crystal's structure and ground state.", "Without spin–orbit coupling, a narrow gap in r²SCAN+rVV10 of a compound of Sb, Te, Hg or Tl can be too wide as well as too narrow.", "With spin–orbit coupling a gap in r²SCAN+rVV10 is usually too narrow, so it needn't be nearer the real one than the gap without."], "values": {"electron_mass_mₑ": 0.41, "electron_masses_by_direction_mₑ": {"along b": 0.24, "at 19° from a": 0.54, "at 19° from the normal to the ab plane": 0.8}, "electron_density_of_states_mass_mₑ": 0.66, "effective_density_of_conduction_states_at_300_K_per_cm3": 1.4e+19, "conduction_bottom_at": "near k = (0.38, 0, −0.02)", "distance_to_the_next_conduction_band_eV": 0.07, "hole_mass_mₑ": 0.34, "hole_masses_by_direction_mₑ": {"at 13° from the normal to the ab plane": 0.18, "at 13° from a": 0.53, "along b": 0.72}, "hole_density_of_states_mass_mₑ": 0.37, "effective_density_of_valence_states_at_300_K_per_cm3": 5.7e+18, "valence_top_at": "Γ", "distance_to_the_next_valence_band_eV": 0.35}, "structure": {"cell": {"a": 15.212, "b": 11.864, "c": 7.591, "beta": 91.51}, "sites": [["Ba", "4e", 0, 0.0991, 0.25], ["Ba", "8f", 0.1233, 0.3745, 0.9688], ["In", "8f", 0.2041, 0.1225, 0.5821], ["Sb", "8f", 0.1126, 0.3277, 0.4734], ["Sb", "8f", 0.1547, 0.0901, 0.9358]], "relaxed_in": "r²SCAN+rVV10", "starting_structure": "a guess, made by putting other elements into another crystal's structure, and relaxing or resizing it with learned potentials"}, "ground_state": {"method": "r²SCAN+rVV10", "program": "dft", "energy_above_hull_meV_per_atom": 13, "magnetic_order": "none"}, "run_times": {"this_property": ["r²SCAN+rVV10 single point with band energies, 7 runs (18 atoms, 32 k-points): from 8 s (bands at 1 k-point) to 69 s (bands at 320 k-points) on 16 vCPUs (AMD EPYC), summing to 5.5 min.", "BoltzTraP2, band interpolation and Boltzmann transport (18 atoms, 7 bands, 707 irreducible k-points): 18 s on 4 vCPUs (AMD EPYC).", "Together these used 90 vCPU-minutes."]}}